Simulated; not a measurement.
{"property": "nucleation of a metal on a surface: a small cluster, flat against heaped", "metal": "Zn", "atoms": 5, "substrate": "α-cristobalite SiO₂(101) with 2.4 OSiMe₃ and 2.4 OH per nm²", "series": ["Zn clusters on α-cristobalite SiO₂(101) with 2.4 OSiMe₃ and 2.4 OH per nm², by the number of atoms", "Clusters of 5 atoms on α-cristobalite SiO₂(101) with 2.4 OSiMe₃ and 2.4 OH per nm², by the metal", "Clusters of 5 Zn atoms, by the substrate"], "slab": "The slab was cut from the bulk crystal, with two sheets of tetrahedra. Its lowest layers are held at the bulk's places, and their cut bonds are capped with H. Its top was annealed with the learned potential PET-MAD-S 1.6, and r²SCAN+rVV10 then chose among several forms. SiMe₃ took the place of H in half of the silanols. Its cell has 160 atoms. The groups are crowded, and this is one of several ways to place them.", "method": "Plane-wave PAW DFT, with a dipole correction, a 2×2 k-mesh and 0.03 eV of Gaussian smearing, from which the energies are extrapolated to none. r²SCAN+rVV10 (cutoff 570 eV) chose the structures. PBEsol (510 eV) and rev-vdW-DF2 (510 eV) relaxed those again wherever they give a value, with no wider search. All are on r²SCAN+rVV10's lattice. In the DFT code each final energy had a search for lower electronic states with collinear spins, which doesn't try every magnetic order. There is no spin–orbit, zero-point or thermal term, and no vibrations were calculated. The free atom is in each method's lowest state, which needn't be the real atom's.", "search": "The learned potentials PET-MAD-S v1.6.0 and PET-OMat-S v1.0.0 (with D3) and a third one relaxed 610 random, grown and altered starts, some of them as deep as the lone adatom, and any that split or came within 4.3 Å of its periodic image was dropped. r²SCAN+rVV10 at 450 eV on a 1×1 k-mesh shifted off Γ began to relax 29 of their low structures, and went on with 9, of which 4 had the full settings. A potential also chose some of the relaxations' steps, but every structure here ends on DFT's own forces (at most 0.06 eV/Å, or 0.08 in the other relaxed methods).", "definitions": "A cluster is heaped if an atom sits on top of others, or stands over 1.2 Å above one and clearly further from the slab, so an upright one counts. Any other is called flat, and can be tilted, puckered or even three-dimensional. Either may be a saddle. One under which a bond of the slab has parted counts apart, as reacted. Reactions, alloying and defects weren't searched for. But for their difference, the energies are of the lower of flat and heaped, and a positive binding is a gain.", "known_errors": "This method missed our own marks against measurements. In r²SCAN+rVV10, dimers' binding on metals had a median error of 47% (0.09 eV; always guessing the measured median gives 34%), too strong in 6 of 14, with the right sign in 10 of 11 changes over 0.1 eV. Lone atoms' binding, nearly all on metals, had a median error of 26% (0.53 eV; always guessing the measured median gives 15%), too strong in 21 of 26, with the right sign in 48 of 62 changes over 0.1 eV. Whether the flat cluster of six is the lower gave the observed wetting in 50 of 59 pairs, and wrongly said 'wets' in 9 and 'does not wet' in 0, while guessing that metals alone are wetted gets 50. No nitride, silica or passivated face was among these. A search of twice the effort from another seed, on 25 random pairs of this sort, ended over 0.1 eV lower for 8 of 129 structures and as much higher for 1 (by at most 1.2 eV, or 11% of that one's binding against free atoms). It found 6 forms that the first hadn't, and missed 3. With a denser mesh (and a metal one layer thicker) or a wider sheet, the binding per atom of 12 clusters of four against free atoms moved by at most 0.09 eV (2%). Heaped less flat moved by at most 0.11 eV (10% of its mean size), but for one case whose new search missed the lowest heap, by 2.0 eV.", "doubts": ["Some of these results are doubtful; see the notes after them."], "note": "Its flat form's atoms differ in height by 1.3 Å, so that form isn't a level layer. Its heaped form reaches 2.9 Å deeper than the flat one, into the surface or a hollow of it, and so isn't a mound on top.", "energies_eV": {"heaped less flat, for the whole cluster (positive if flat is lower)": {"r²SCAN+rVV10": -0.75, "PBEsol": -0.64, "rev-vdW-DF2": -0.43}, "binding per atom, against lone adatoms": {"r²SCAN+rVV10": 0.25, "PBEsol": 0.36, "rev-vdW-DF2": 0.09}, "binding of the last atom, against a lone adatom": {"r²SCAN+rVV10": 0.36, "PBEsol": 0.38, "rev-vdW-DF2": 0.16}, "energy per atom over the bulk metal": {"r²SCAN+rVV10": 1.21, "PBEsol": 1.16, "rev-vdW-DF2": 0.84}, "binding per atom, against free atoms": {"r²SCAN+rVV10": 0.48, "PBEsol": 0.42, "rev-vdW-DF2": 0.26}, "binding against two clusters, of 3 and 2 atoms": {"r²SCAN+rVV10": 0.92, "PBEsol": 1.05, "rev-vdW-DF2": 0.47}}, "agreement_on_the_sign": {"heaped less flat, for the whole cluster (positive if flat is lower)": "all 3 methods agree", "binding per atom, against lone adatoms": "all 3 methods agree"}, "changes_of_form": ["Of the flat structures that r²SCAN+rVV10 followed, 9 became heaped. So the one that is given may be barely stable, or a saddle."], "structures_in_r²SCAN+rVV10": {"surface_cell_ang": [[12.86, 0.0], [-2.05, 12.69]], "flat": {"shape": "planar", "raised_atoms": 0, "distances_between_neighbours_ang": [2.66, 2.66, 2.67, 2.68, 2.71, 2.73], "each_atom's_nearest_in_the_slab_ang": ["H 2.80, H 3.10", "H 2.81, H 3.17, H 3.19", "H 2.93, H 3.20", "H 2.84, H 3.09", "H 2.85, H 3.20, H 3.26"], "heights_over_the_clean_slab's_highest_atom_but_H_ang": [1.94, 2.4, 2.63, 1.65, 1.32], "largest_move_of_a_slab_atom_but_H_ang": 0.27, "bader_charge_e": 0.11, "atoms'_Hirshfeld_moments_muB": [0.0, 0.0, 0.0, 0.0, 0.0], "moment_of_the_cell_muB": 0.0, "highest_filled_and_lowest_empty_level_on_the_mesh_from_the_vacuum_eV": [-4.96, -2.76], "binding_within_the_cluster_lifted_off_and_frozen_eV": 1.08, "binding_of_that_frozen_cluster_to_the_slab_eV": 0.55, "distance_to_its_periodic_image_ang": 7.9, "atoms_from_its_middle_ang": ["Zn 0.11 0.11 -0.04", "Zn -2.51 0.42 0.41", "Zn 0.82 -2.36 0.64", "Zn -0.99 2.53 -0.34", "Zn 2.56 -0.71 -0.67"], "nearest_slab_atoms_ang": ["H -1.58 0.51 -2.24", "H 1.13 -2.01 -2.77", "H 0.58 -4.68 -1.12", "H 1.56 2.02 -2.00", "H -2.29 -2.41 -1.00", "H -3.75 1.39 -2.37", "H -0.92 -2.93 -1.98", "H 2.83 1.46 -3.08", "H -0.04 4.23 -3.05", "H 3.58 -3.64 -1.98", "H -4.54 -0.84 -2.01"]}, "heaped": {"shape": "three-dimensional", "raised_atoms": 3, "distances_between_neighbours_ang": [2.55, 2.56, 2.57, 2.58, 2.58, 2.59, 2.61], "each_atom's_nearest_in_the_slab_ang": ["H 3.43", "H 3.76", "H 2.78, H 2.96, H 3.18", "H 3.01, H 3.13, H 3.43", "H 2.98, H 3.03, O 3.16, H 3.19, O 3.23, H 3.36"], "heights_over_the_clean_slab's_highest_atom_but_H_ang": [2.38, 3.01, 0.61, 1.41, -1.56], "largest_move_of_a_slab_atom_but_H_ang": 0.17, "bader_charge_e": 0.12, "atoms'_Hirshfeld_moments_muB": [0.0, 0.0, 0.0, 0.0, 0.0], "moment_of_the_cell_muB": 0.0, "highest_filled_and_lowest_empty_level_on_the_mesh_from_the_vacuum_eV": [-4.89, -2.49], "binding_within_the_cluster_lifted_off_and_frozen_eV": 1.75, "binding_of_that_frozen_cluster_to_the_slab_eV": 0.63, "distance_to_its_periodic_image_ang": 9.9, "atoms_from_its_middle_ang": ["Zn -0.33 -1.54 1.21", "Zn 0.49 0.80 1.84", "Zn -0.38 0.34 -0.56", "Zn 1.87 -0.63 0.24", "Zn -1.65 1.04 -2.73"], "nearest_slab_atoms_ang": ["H -0.55 -1.91 -2.19", "H 1.48 2.50 -1.37", "H -3.16 -1.05 -1.24", "H 3.56 1.18 -1.47", "H -1.09 3.97 -2.24", "H 1.64 -3.44 -1.11", "O -2.36 3.53 -4.53", "O -1.45 1.54 -5.91", "H 1.26 1.34 -4.38"]}}, "lone_adatom": {"binding_against_the_free_atom_eV": {"r²SCAN+rVV10": 0.23, "PBEsol": 0.07, "rev-vdW-DF2": 0.17}, "in_r²SCAN+rVV10": {"each_atom's_nearest_in_the_slab_ang": ["H 2.97, H 3.05, H 3.17, H 3.23, O 3.24, O 3.36"], "heights_over_the_clean_slab's_highest_atom_but_H_ang": [-1.41], "largest_move_of_a_slab_atom_but_H_ang": 0.22, "bader_charge_e": 0.07, "atoms'_Hirshfeld_moments_muB": [0.0], "moment_of_the_cell_muB": 0.0, "highest_filled_and_lowest_empty_level_on_the_mesh_from_the_vacuum_eV": [-5.51, -0.99]}}, "free_atom's_unpaired_electrons": {"r²SCAN+rVV10": 0.0, "PBEsol": 0.0, "rev-vdW-DF2": 0.0, "HSE06+D3(BJ)": 0.0}, "bulk_metal_cohesive_energy_eV": {"r²SCAN+rVV10": 1.69, "PBEsol": 1.58, "rev-vdW-DF2": 1.1}, "clean_slab_in_r²SCAN+rVV10": {"band_edges_from_the_vacuum_on_a_2x2_mesh_through_Gamma_eV": [-6.86, -0.93]}, "other_runs": "Those of the lone adatom, the clean slab and the other references are in this pair's record of two atoms, and each smaller cluster's in its own.", "notes_on_the_results": {"doubts": ["The lone adatom lies 1.4 Å below the slab's highest atom but H, and so in the surface or a hollow of it.", "An atom of the heaped cluster lies 1.6 Å below the slab's highest atom but H, and so in the surface or a hollow of it.", "In r²SCAN+rVV10 the lone adatom has sunk into the surface, while 4 of the 5 atoms of the cluster that the energies use lie over 1.5 Å higher. So its bindings against lone adatoms include the cost of bringing those up, and don't say how atoms bind when they meet on top of the surface."]}, "run_times": ["relaxations with a learned potential, and not DFT, 5 runs (165 atoms): 1 to 31 s each on one shared H100.", "search for a cluster's structures on the learned potential PET-MAD-S v1.6.0 (165 atoms): 1,832 s on 8 vCPUs (AMD EPYC).", "search for a cluster's structures on the learned potential PET-OMat-S v1.0.0 (165 atoms): 1,273 s on 8 vCPUs (AMD EPYC).", "r²SCAN+rVV10 points of a first look at a cluster, in the DFT code, 9 runs (165 atoms): 12 to 13 s each on one H100.", "r²SCAN+rVV10 points of a first look at a cluster (first steps chosen on PET-MAD-S v1.6.0, corrected to them), in the DFT code, 9 runs (165 atoms): 22 to 30 s each on one H100.", "r²SCAN+rVV10 points of a first look at a cluster (first steps chosen on PET-OMat-S v1.0.0, corrected to them), in the DFT code, 11 runs (165 atoms): 19 to 52 s each on one H100.", "r²SCAN+rVV10 points that relax a cluster, in the DFT code, 7 runs (165 atoms): 12 to 31 s each on one H100.", "r²SCAN+rVV10 points that relax a cluster (first steps chosen on PET-MAD-S v1.6.0, corrected to them), in the DFT code, 2 runs (165 atoms): 25 to 60 s each on one H100.", "r²SCAN+rVV10 points that relax a cluster, with the search for lower states, in the DFT code, 5 runs (165 atoms): 21 to 69 s each on one H100.", "search for a cluster's structures at the lone adatom's depth, on the learned potential PET-MAD-S v1.6.0, 2 runs (165 atoms): 552 to 980 s each on 16 vCPUs (AMD EPYC).", "search for a cluster's structures at the lone adatom's depth, on the learned potential PET-OMat-S v1.0.0, 2 runs (165 atoms): 447 to 757 s each on 16 vCPUs (AMD EPYC).", "PBEsol points that relax a cluster, with the search for lower states, in the DFT code, 2 runs (165 atoms): 21 to 24 s each on one H100.", "rev-vdW-DF2 points that relax a cluster, with the search for lower states, in the DFT code, 2 runs (165 atoms): 27 to 40 s each on one H100.", "r²SCAN+rVV10 single points of a cluster lifted off its slab, with the search for lower states, in the DFT code, 2 runs (5 atoms): 10 s each on one H100."]}